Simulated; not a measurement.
{"series": "Pairs of an interstitial O with a defect on a site of La in hexagonal La2O3, at the charge +1", "what_changes": "the partner", "about": "These values are gathered from the members' own records, and the series may have further members that aren't given here. A pair of members is compared in the methods that have both. The methods disagree on it if two put it in opposite orders, each by more than any stated margin, and it's otherwise too close to tell if one is within that margin. Signs are counted likewise. A percentage is null where the mean size is within the margin. Agreement between methods doesn't show that they're right.", "quantities": [{"quantity": "the relaxation volume with the Fermi level tied to the conduction band's edge, in Å³", "methods_and_checks": ["Plane-wave PAW DFT, from supercells' stresses, with each method on its own lattice. Against measurements, and as a share of their mean size, HSE06 missed the volumes of 12 dopants in Si, Ge, GaAs and diamond by 20% on average, the pressure shifts of 16 levels in Si, Ge, GaAs and InP by 19%, and the traceless dipoles of 6 defects in Si and diamond by 26%, with every clear sign right. Most of those levels' shifts are largely the band's own. No other host was checked, and so no oxide or nitride."], "members": [{"member": "Al on a site of La", "HSE06": 4.2, "DD-r²SCAN": 2.3, "r²SCAN": 1.2}, {"member": "Ge on a site of La", "note": "In the search this pair lay above its separated parts at every Fermi level, so it isn't bound, and would last only while they can't move.", "HSE06": 1.5, "DD-r²SCAN": -0.2, "r²SCAN": 0.5}, {"member": "Hf on a site of La", "HSE06": 4.3, "DD-r²SCAN": 3.2, "r²SCAN": 3.5, "HSEsol": 3.4}, {"member": "Si on a site of La", "note": "In the search this pair lay above its separated parts at every Fermi level, so it isn't bound, and would last only while they can't move.", "HSE06": 12.4, "DD-r²SCAN": 10.8, "r²SCAN": 11.0}, {"member": "Zr on a site of La", "HSE06": 4.6, "DD-r²SCAN": 3.6, "r²SCAN": 4.0}], "agreement": {"margin": 0.7, "all methods": {"on_each_member's_sign": {"agree": 4, "disagree": 0, "too_close_to_tell": 1}, "on_each_pair's_order": {"agree": 6, "disagree": 0, "too_close_to_tell": 4}}, "DD-r²SCAN against HSE06": {"on_each_member's_sign": {"agree": 4, "disagree": 0, "too_close_to_tell": 1}, "on_each_pair's_order": {"agree": 7, "disagree": 0, "too_close_to_tell": 3}, "mean_difference": -1.46, "mean_absolute_difference_as_percent_of_the_mean_size": 27.0, "mean_absolute_difference_in_changes_between_members_as_percent_of_their_mean_size": 10.8}, "r²SCAN against HSE06": {"on_each_member's_sign": {"agree": 4, "disagree": 0, "too_close_to_tell": 1}, "on_each_pair's_order": {"agree": 6, "disagree": 0, "too_close_to_tell": 4}, "mean_difference": -1.36, "mean_absolute_difference_as_percent_of_the_mean_size": 25.2, "mean_absolute_difference_in_changes_between_members_as_percent_of_their_mean_size": 24.3}}}]}